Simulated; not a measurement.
{"material": "amorphous Ge₂₆As₂₂Te₃₃.₈Se₁₈.₂", "family": "chalcogenide glasses", "design": {"Ge": 26, "As": 22, "Sb": 0, "Si": 0, "Ga": 0, "chalcogens": {"Te": 65, "Se": 35}}, "nominal_atomic_percent": {"Ge": 26, "As": 22, "Te": 33.8, "Se": 18.2}, "method": "One small cell of this glass, which a learned potential quenched from the melt. r²SCAN-D3 in the DFT code relaxed the atoms without spin, in a cell whose volume the potential had set, and HSE06 was run on the result. A gap lies between a cell's highest filled and lowest empty levels at Γ. The gap without tail states leaves about four orbitals per hundred atoms out of each band. The formation energy is from the elements' crystals, with no correction. The quench is many orders of magnitude faster than any real melt's, and the glass has no hydrogen or pores, so a deposited film may be denser or lighter. This composition may crystallise or unmix when it is really melted. In tests r²SCAN-D3 lowered the potential's resting cells by 20 to 75 meV/atom, so the potential's structures are approximate.", "check_against_measurements": "None of these values has been checked against measurements.", "atoms_in_the_cell": {"As": 18, "Ge": 21, "Se": 15, "Te": 27}, "shows_crystalline_order": false, "formation_energy_ev_per_atom": 0.006, "r2scan_gap_ev": 0.707, "r2scan_gap_without_tail_states_ev": 1.271, "hse06_gap_ev": 1.006, "hse06_gap_without_tail_states_ev": 1.666, "relaxation": {"converged": true, "steps": 23, "energy_change_ev": -2.628, "largest_force_left_ev_per_angstrom": 0.033}, "structure_from_the_learned_potential": {"cubic_cell_side_angstrom": 13.664, "positions_angstrom": {"As": [[6.714, 0.632, 10.303], [9.473, 1.907, 6.124], [8.883, 1.566, 9.58], [3.097, 9.787, 9.434], [10.308, 0.002, 0.647], [12.262, 3.915, 12.778], [11.804, 7.429, 10.975], [4.087, 6.524, 7.756], [9.486, 10.219, 2.308], [0.472, 5.004, 7.393], [12.232, 6.414, 13.237], [8.426, 1.906, 3.836], [13.304, 11.669, 2.823], [1.057, 6.475, 12.94], [1.272, 11.435, 0.95], [11.36, 11.486, 1.234], [9.023, 13.637, 7.655], [7.152, 11.879, 0.023]], "Ge": [[1.531, 10.761, 7.739], [11.479, 10.202, 6.045], [1.452, 12.848, 11.674], [7.956, 10.172, 5.585], [3.876, 0.937, 0.084], [1.312, 13.298, 8.211], [8.236, 3.227, 7.85], [11.662, 11.171, 12.395], [1.838, 6.0, 1.583], [10.114, 5.699, 10.386], [5.644, 6.166, 0.099], [5.068, 8.827, 8.231], [0.897, 1.671, 6.748], [8.288, 5.373, 12.068], [5.143, 2.685, 5.32], [6.727, 1.894, 12.389], [11.007, 9.085, 3.897], [2.897, 3.389, 4.466], [1.524, 5.327, 5.177], [4.347, 12.38, 6.359], [4.751, 11.217, 13.661]], "Se": [[1.649, 1.363, 4.505], [6.489, 0.489, 0.686], [2.214, 3.408, 7.87], [11.009, 13.453, 11.961], [3.888, 12.704, 11.825], [7.982, 6.862, 0.236], [8.655, 11.796, 3.95], [4.616, 2.911, 12.295], [0.806, 0.894, 10.238], [0.817, 0.011, 0.165], [8.612, 3.175, 12.988], [2.552, 11.06, 5.571], [3.726, 13.617, 8.251], [9.522, 9.884, 7.343], [6.196, 10.959, 7.165]], "Te": [[3.241, 7.263, 5.388], [1.175, 3.975, 12.238], [2.178, 7.328, 9.391], [11.695, 3.636, 10.255], [4.158, 8.672, 13.147], [3.353, 8.1, 2.121], [13.457, 5.702, 3.227], [9.878, 6.787, 4.25], [13.301, 8.948, 7.384], [5.852, 5.706, 10.926], [10.406, 3.39, 2.864], [7.348, 7.889, 4.463], [7.507, 11.907, 11.078], [13.42, 9.027, 2.99], [5.523, 0.199, 4.559], [11.474, 13.099, 8.472], [9.034, 5.701, 8.026], [6.952, 4.062, 4.059], [6.656, 8.33, 10.281], [3.51, 11.97, 2.194], [12.265, 12.697, 5.839], [10.07, 9.338, 11.442], [5.657, 3.152, 7.831], [12.09, 1.435, 1.985], [0.297, 10.546, 11.277], [12.436, 3.209, 6.47], [3.292, 3.834, 1.914]]}}, "structure_relaxed_by_dft": {"cubic_cell_side_angstrom": 13.664, "positions_angstrom": {"As": [[6.516, 0.797, 9.995], [9.607, 2.025, 6.107], [8.774, 1.64, 9.501], [2.846, 10.239, 9.512], [10.508, 13.499, 0.792], [12.8, 3.945, 12.999], [11.926, 7.275, 11.341], [4.053, 6.971, 7.918], [9.754, 9.983, 2.028], [0.683, 5.002, 7.794], [11.967, 6.197, 13.592], [8.579, 1.779, 3.864], [13.586, 11.464, 2.863], [0.827, 6.865, 13.518], [1.591, 11.303, 1.032], [11.691, 11.36, 1.218], [8.846, 0.124, 7.524], [7.047, 11.695, 13.141]], "Ge": [[1.244, 10.878, 7.672], [11.269, 10.32, 5.871], [1.511, 12.853, 11.801], [7.723, 10.605, 4.948], [4.04, 0.667, 0.387], [1.185, 13.367, 8.222], [8.334, 3.368, 7.749], [11.894, 11.117, 12.396], [1.756, 5.936, 1.974], [10.32, 5.561, 10.526], [5.685, 5.638, 13.583], [4.875, 9.225, 8.563], [0.794, 1.755, 6.881], [8.344, 5.418, 12.023], [5.139, 2.689, 5.215], [6.474, 1.898, 12.178], [11.169, 9.001, 3.793], [2.847, 3.414, 4.517], [1.59, 5.35, 5.53], [4.178, 12.352, 6.356], [4.667, 10.771, 12.911]], "Se": [[1.569, 1.39, 4.671], [6.722, 0.266, 0.363], [2.291, 3.216, 8.104], [11.1, 13.351, 12.045], [3.915, 12.978, 11.839], [7.967, 6.931, 0.098], [8.991, 11.899, 3.188], [4.36, 2.821, 12.398], [0.665, 0.776, 10.322], [1.017, 13.576, 0.347], [8.3, 3.19, 12.968], [2.268, 11.225, 5.487], [3.615, 13.54, 8.311], [9.188, 10.119, 6.911], [5.857, 10.706, 6.967]], "Te": [[2.829, 7.647, 5.694], [1.449, 4.833, 12.025], [2.316, 7.669, 9.81], [11.584, 3.329, 10.802], [3.837, 7.626, 13.332], [3.545, 7.836, 2.461], [13.436, 5.55, 3.674], [9.868, 6.828, 4.249], [12.932, 9.18, 7.561], [6.049, 5.741, 10.758], [10.355, 3.266, 2.636], [7.518, 8.184, 3.692], [7.51, 12.044, 10.578], [13.652, 8.812, 3.061], [5.506, 0.132, 4.65], [11.271, 13.189, 8.293], [9.45, 5.779, 8.078], [6.778, 3.641, 3.439], [6.583, 8.653, 10.456], [4.078, 11.574, 1.867], [12.017, 12.84, 5.693], [10.206, 9.23, 11.765], [5.728, 3.603, 7.57], [12.187, 1.296, 2.17], [0.514, 10.491, 11.335], [12.396, 3.39, 7.003], [3.063, 3.676, 1.913]]}}, "run_times": ["a learned potential's quench at 0.5 K/ps in LAMMPS, 4 melts to a run, 4 runs (400 to 401 atoms): 5,199 to 5,375 s each on 4 vCPUs (AMD EPYC).", "a learned potential's quench of 6 small cells in LAMMPS (81 atoms): 192 s on 4 vCPUs (AMD EPYC).", "r²SCAN-D3 relaxation, 6 runs (80 to 83 atoms): 167 to 511 s each on 16 vCPUs (Intel Xeon).", "r²SCAN-D3 single point, 6 runs (80 to 83 atoms): 11 to 28 s each on 16 vCPUs (AMD EPYC, Intel Xeon).", "HSE06 single point, 6 runs (80 to 83 atoms): 35 to 108 s each on 16 vCPUs (AMD EPYC, Intel Xeon)."]}